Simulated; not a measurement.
{"material": "Fm-3m BaTe(100) on C2/m MgV₂O₆(10-1)", "family": "junctions of semiconductors and insulators", "design": {"substrate": "MgV2O6", "film": "BaTe", "fit": 1}, "method": "One abrupt interface between two stoichiometric slabs in vacuum, at 0 K, with the film strained to the substrate. Each crystal was relaxed beforehand in r²SCAN+rVV10 in VASP. The learned potential PET-MAD ranked its faces and endings, and with D3 chose the arrangement, and but for a ferromagnet set the film's thinning and inner displacements and each slab's far face, which DFT holds as they are. r²SCAN+rVV10 in our DFT code (PAW, 480 eV, dipole correction) relaxed up to 6 Å on each side of the interface, and the same atoms of each slab alone, for up to three pairs of endings. The values are those of the pair with the highest work of separation less what its two cuts cost in the potential. Band edges are those of the unstrained bulk crystals in HSE06, plus any spin–orbit shift from r²SCAN in VASP, lined up by the atoms' potentials in each slab's middle, and followed to the interface along any field there.", "check_against_measurements": {"summary": "The valence offsets were compared with published measurements on 103 pairs, whatever face was measured, and the conduction offsets on 40, many of them derived from measured gaps. They were 0.91 and 0.93 eV off (root mean square). Half of the valence offsets were within 0.38 eV, but 19 missed by over 1 eV, and the worst by 3.9 eV. Sorted afterwards, those with a face that is said to be made neutral by a partly filled plane, or with a warning of a field, did no better than predicting no change, and those with a gap of over 6 eV were about 1.2 eV off. The work and the dipole are unchecked. About a fifth of the library was added after this comparison: most of its magnets, ordered alloys and semimetals, every crystal of over 24 atoms, and those with Pr, Nd or a noble gas.", "properties": {"valence offset": {"bar": "missed, with a mean error in a change of 0.92 eV, against a bar of 0.35 and 1.76 for predicting no change", "least_change_taken_as_resolved": "0.95 eV"}, "conduction offset": {"bar": "missed, with a mean error in a change of 0.70 eV, against a bar of 0.35 and 1.42 for predicting no change", "least_change_taken_as_resolved": "0.95 eV"}}}, "known_limit": "Our DFT code often warns that a k-mesh, which is shifted off Γ, lacks the crystal's symmetry. For 107 bulk crystals with that warning, the HSE06 gaps were within 0.1 eV of VASP's. Its effect on the slabs is untested.", "warnings": ["Nothing tests whether the two crystals would react, or whether this interface could be grown. Other faces, endings or oxygen contents can give very different values."], "substrate": {"formula": "MgV2O6", "space_group": "C2/m", "lattice_lengths_A": [9.242, 3.469, 6.634], "face": "(10-1)", "cells_in_the_ending": 1, "outer_planes_before_relaxing": "O, O at 0.4 Å, MgVO at 1.0 Å, VO at 1.4 Å", "hse06_gap_eV": 3.98, "spin_orbit_coupling_included": false, "bare_ionisation_energy_eV": 8.59, "bare_electron_affinity_eV": 4.61}, "film": {"formula": "BaTe", "space_group": "Fm-3m", "lattice_lengths_A": [7.02, 7.02, 7.02], "face": "(100)", "cells_in_the_ending": 1, "outer_planes_before_relaxing": "BaTe, BaTe at 3.5 Å", "hse06_gap_eV": 2.04, "spin_orbit_coupling_included": true, "bare_ionisation_energy_eV": 4.58, "bare_electron_affinity_eV": 2.53}, "fit": "5 cells of BaTe(100) on 4 of MgV₂O₆(10-1), with [001] along [010], in 124.3 Å² and 276 atoms; the film is strained by +2.1% and −1.2% in the plane and +0.2% along its normal", "values": {"valence_offset_eV": 3.38, "conduction_offset_eV": 1.45, "work_of_separation_J_per_m2": 0.46, "shortest_distance_across_A": 2.67, "interface_dipole_eV": -0.63, "alignment": "staggered (type II), with the lower conduction edge in MgV₂O₆ and the higher valence edge in BaTe"}, "standard_errors": {}, "definitions": {"valence_offset_eV": "The film's valence edge less the substrate's.", "conduction_offset_eV": "The film's conduction edge less the substrate's.", "work_of_separation_J_per_m2": "The energy to part the interface into two relaxed slabs, with the film still strained.", "shortest_distance_across_A": "The shortest distance between an atom of the substrate and one of the film.", "interface_dipole_eV": "How far joining raises the film's levels against the substrate's, from where a common vacuum level puts them."}, "search": ["the learned potential PET-MAD, with D3's dispersion, relaxed 32 placings, and has a work of separation of 0.61 J/m² for this one", "MgV₂O₆ ends, before relaxing and in one cell of its face, in O, O at 0.4 Å, MgVO at 1.0 Å, VO at 1.4 Å", "BaTe ends, before relaxing and in one cell of its face, in BaTe, BaTe at 3.5 Å"], "other_endings": [], "bonding": "shortest distance across 2.67 Å (Ba–O, the film's atom first); contacts within 1.17 times their covalent radii and 0.7 Å of both atoms' shortest: Ba–O 6.4 per nm² at 2.67–3.23 Å, Te–Mg 0.8 per nm² at 3.04 Å, Ba–Mg 1.6 per nm² at 3.84–3.85 Å, Ba–V 0.8 per nm² at 3.88 Å", "structure": {"cell_A": [[-6.938, 0.0, 0.0], [-3.469, -17.921, 0.0], [0.0, 0.0, 51.2]], "symbols": "O O O V Mg V O O O O O O V Mg V O O O O O O V Mg V O O O O O O V Mg V O O O O O O V Mg V O O O O O O V Mg V O O O O O O V Mg V O O O O O O V Mg V O O O O O O V Mg V O O O O O O V Mg V O O O O O O V Mg V O O O O O O V Mg V O O O O O O V Mg V O O O O O O V Mg V O O O O O O V Mg V O O O O O O V Mg V O O O O O O V Mg V O O O O O O V Mg V O O O O O O V Mg V O O O O O O V Mg V O O O O O O V Mg V O O O O O O V Mg V O O O O O O V Mg V O O O O O O V Mg V O O O Ba Te Ba Te Ba Te Ba Te Ba Te Ba Te Ba Te Ba Te Ba Te Ba Te Ba Te Ba Te Ba Te Ba Te Ba Te Ba Te Ba Te Ba Te Ba Te Ba Te Ba Te Ba Te Ba Te Ba Te Ba Te Ba Te Ba Te Ba Te Ba Te Ba Te", "substrate_atoms": 216, "positions_from_the_learned_potential_A": [[-3.47, -2.89, 6.68], [-5.2, -4.89, 6.81], [-6.94, -0.27, 7.34], [-6.94, -4.96, 7.39], [-5.2, -7.92, 7.75], [-6.94, -1.85, 7.94], [-6.93, -6.68, 7.59], [-5.2, -2.02, 8.54], [-6.94, -4.33, 8.91], [-5.2, -8.36, 9.7], [-6.94, -1.53, 10.06], [-5.2, -5.89, 10.64], [-5.2, -1.72, 10.63], [-6.94, -4.6, 10.89], [-5.2, -7.48, 11.12], [-5.2, -3.31, 11.13], [-3.47, -7.68, 11.68], [-5.2, -0.8, 12.04], [-3.47, -5.04, 12.84], [-5.2, -7.13, 13.2], [-6.94, -2.52, 13.73], [-6.94, -7.3, 13.77], [-5.2, -1.23, 14.01], [-6.94, -4.12, 14.24], [-6.94, -8.9, 14.28], [-5.2, -4.28, 14.81], [-6.94, -6.37, 15.17], [-5.2, -1.65, 15.98], [-6.94, -3.73, 16.34], [-5.2, -8.08, 16.87], [-5.2, -3.9, 16.91], [-6.94, -6.79, 17.14], [-5.2, -0.72, 17.38], [-5.2, -5.5, 17.42], [-3.47, -0.89, 17.95], [-5.2, -2.97, 18.31], [-3.47, -7.21, 19.11], [-5.21, -0.36, 19.49], [-6.94, -4.77, 20.09], [-6.94, -0.57, 20.06], [-5.22, -3.44, 20.22], [-6.94, -6.37, 20.55], [-6.94, -2.17, 20.5], [-5.19, -6.52, 21.15], [-6.94, -8.61, 21.44], [-5.32, -3.76, 22.21], [-6.94, -6.18, 22.72], [-5.16, -1.36, 23.48], [-5.17, -6.2, 23.23], [-6.96, -9.03, 23.37], [-5.21, -3.07, 23.69], [-4.98, -7.74, 23.89], [-3.47, -3.21, 24.11], [-5.22, -5.15, 24.54], [-6.93, -2.89, 6.68], [-1.73, -4.89, 6.81], [-3.47, -0.27, 7.34], [-3.47, -4.96, 7.39], [-1.74, -7.92, 7.75], [-3.47, -1.85, 7.94], [-3.46, -6.68, 7.59], [-1.73, -2.02, 8.54], [-3.47, -4.33, 8.91], [-1.73, -8.36, 9.7], [-3.47, -1.53, 10.06], [-1.74, -5.89, 10.64], [-1.74, -1.72, 10.63], [-3.47, -4.6, 10.89], [-1.73, -7.48, 11.12], [-1.73, -3.31, 11.13], [-6.94, -7.68, 11.68], [-1.73, -0.8, 12.04], [-6.94, -5.04, 12.84], [-1.73, -7.13, 13.2], [-3.47, -2.52, 13.73], [-3.47, -7.3, 13.77], [-1.73, -1.23, 14.01], [-3.47, -4.12, 14.24], [-3.47, -8.9, 14.28], [-1.73, -4.28, 14.81], [-3.47, -6.37, 15.17], [-1.73, -1.65, 15.98], [-3.47, -3.73, 16.34], [-1.73, -8.08, 16.87], [-1.73, -3.9, 16.91], [-3.47, -6.79, 17.14], [-1.73, -0.72, 17.38], [-1.73, -5.5, 17.42], [-6.94, -0.89, 17.95], [-1.73, -2.97, 18.31], [-6.94, -7.21, 19.11], [-1.73, -0.36, 19.49], [-3.47, -4.73, 20.05], [-3.47, -0.58, 20.0], [-1.73, -3.44, 20.22], [-3.47, -6.33, 20.52], [-3.47, -2.14, 20.56], [-1.74, -6.52, 21.15], [-3.47, -8.62, 21.44], [-1.61, -3.77, 22.21], [-3.47, -5.88, 22.65], [-1.77, -1.36, 23.46], [-1.77, -6.2, 23.23], [-3.48, -9.22, 23.33], [-1.73, -3.07, 23.68], [-1.95, -7.74, 23.88], [-6.94, -3.12, 24.39], [-1.71, -5.16, 24.54], [-3.47, -11.85, 6.68], [-5.2, -13.85, 6.81], [-6.94, -9.23, 7.34], [-6.94, -13.92, 7.39], [-5.2, -16.88, 7.75], [-6.94, -10.81, 7.94], [-6.93, -15.64, 7.59], [-5.2, -10.98, 8.54], [-6.94, -13.29, 8.91], [-5.2, -17.32, 9.7], [-6.94, -10.49, 10.06], [-5.2, -14.85, 10.64], [-5.2, -10.68, 10.63], [-6.94, -13.56, 10.89], [-5.2, -16.44, 11.12], [-5.2, -12.27, 11.13], [-3.47, -16.64, 11.68], [-5.2, -9.76, 12.04], [-3.47, -14.0, 12.84], [-5.2, -16.09, 13.2], [-6.94, -11.48, 13.73], [-6.94, -16.26, 13.77], [-5.2, -10.19, 14.01], [-6.94, -13.08, 14.24], [-6.94, -17.86, 14.28], [-5.2, -13.24, 14.81], [-6.94, -15.33, 15.17], [-5.2, -10.61, 15.98], [-6.94, -12.69, 16.34], [-5.2, -17.04, 16.87], [-5.2, -12.86, 16.91], [-6.94, -15.75, 17.14], [-5.2, -9.68, 17.38], [-5.2, -14.46, 17.42], [-3.47, -9.85, 17.95], [-5.2, -11.93, 18.31], [-3.47, -16.17, 19.11], [-5.2, -9.32, 19.49], [-6.94, -13.7, 20.04], [-6.94, -9.53, 20.02], [-5.22, -12.4, 20.22], [-6.94, -15.3, 20.51], [-6.94, -11.1, 20.51], [-5.21, -15.47, 21.12], [-6.94, -17.51, 21.37], [-5.32, -12.67, 22.21], [-6.94, -14.9, 22.65], [-5.29, -10.3, 23.5], [-5.23, -15.18, 23.18], [-3.47, -0.16, 23.2], [-5.23, -12.02, 23.7], [-5.32, -16.73, 23.82], [-3.48, -12.1, 24.14], [-5.1, -14.1, 24.45], [-6.93, -11.85, 6.68], [-8.67, -13.85, 6.81], [-3.47, -9.23, 7.34], [-3.47, -13.92, 7.39], [-8.67, -16.88, 7.75], [-3.47, -10.81, 7.94], [-3.46, -15.64, 7.59], [-8.67, -10.98, 8.54], [-3.47, -13.29, 8.91], [-8.67, -17.32, 9.7], [-3.47, -10.49, 10.06], [-8.67, -14.85, 10.64], [-8.67, -10.68, 10.63], [-3.47, -13.56, 10.89], [-8.67, -16.44, 11.12], [-8.67, -12.27, 11.13], [-6.94, -16.64, 11.68], [-8.67, -9.76, 12.04], [-6.94, -14.0, 12.84], [-8.67, -16.09, 13.2], [-3.47, -11.48, 13.73], [-3.47, -16.26, 13.77], [-8.67, -10.19, 14.01], [-3.47, -13.08, 14.24], [-3.47, -17.86, 14.28], [-8.67, -13.24, 14.81], [-3.47, -15.33, 15.17], [-8.67, -10.61, 15.98], [-3.47, -12.69, 16.34], [-8.67, -17.04, 16.87], [-8.67, -12.86, 16.91], [-3.47, -15.75, 17.14], [-8.67, -9.68, 17.38], [-8.67, -14.46, 17.42], [-6.94, -9.85, 17.95], [-8.67, -11.93, 18.31], [-6.94, -16.17, 19.11], [-8.68, -9.31, 19.49], [-3.47, -13.69, 20.07], [-3.47, -9.54, 20.03], [-8.67, -12.4, 20.22], [-3.47, -15.29, 20.53], [-3.47, -11.12, 20.55], [-8.67, -15.47, 21.12], [-3.47, -17.65, 21.52], [-8.56, -12.67, 22.21], [-3.47, -15.07, 22.62], [-8.61, -10.3, 23.51], [-8.66, -15.18, 23.19], [-6.94, -0.16, 23.54], [-8.65, -12.03, 23.7], [-8.56, -16.73, 23.82], [-6.95, -12.11, 24.44], [-8.79, -14.1, 24.45], [-6.96, -7.32, 44.44], [-3.49, -7.32, 44.52], [-3.49, -7.32, 41.04], [-6.95, -7.32, 41.02], [-6.96, -7.32, 37.52], [-3.49, -7.32, 37.52], [-3.49, -7.32, 34.01], [-6.96, -7.32, 34.01], [-6.96, -7.35, 30.4], [-3.49, -7.31, 30.51], [-3.49, -7.06, 26.52], [-6.96, -7.57, 26.97], [-3.49, -10.91, 44.44], [-6.95, -10.9, 44.52], [-6.95, -10.9, 41.04], [-3.48, -10.9, 41.02], [-3.49, -10.91, 37.52], [-6.96, -10.91, 37.52], [-6.96, -10.91, 34.01], [-3.49, -10.91, 34.01], [-3.49, -10.87, 30.44], [-6.96, -10.91, 30.59], [-6.95, -11.04, 27.1], [-3.49, -10.7, 27.02], [-6.96, -0.15, 44.44], [-3.49, -0.15, 44.52], [-3.49, -0.15, 41.04], [-6.95, -0.15, 41.02], [-6.96, -0.16, 37.52], [-3.49, -0.16, 37.52], [-3.49, -0.16, 34.01], [-6.96, -0.16, 34.01], [-6.96, -0.15, 30.32], [-3.49, -0.15, 30.56], [-3.5, -0.07, 27.08], [-6.96, -0.15, 26.7], [-6.96, -14.49, 44.44], [-3.49, -14.49, 44.52], [-3.49, -14.49, 41.04], [-6.95, -14.49, 41.02], [-6.96, -14.49, 37.52], [-3.49, -14.49, 37.52], [-3.49, -14.49, 34.01], [-6.96, -14.49, 34.01], [-6.96, -14.49, 30.55], [-3.49, -14.49, 30.55], [-3.49, -14.38, 26.7], [-6.96, -14.54, 27.25], [-3.49, -3.74, 44.44], [-6.95, -3.74, 44.52], [-6.95, -3.74, 41.04], [-3.48, -3.74, 41.02], [-3.49, -3.74, 37.52], [-6.96, -3.74, 37.52], [-6.96, -3.74, 34.01], [-3.49, -3.74, 34.01], [-3.49, -3.77, 30.53], [-6.96, -3.74, 30.55], [-6.95, -4.05, 26.88], [-3.49, -3.58, 27.23]], "relaxed_positions_A": [[-3.47, -2.89, 6.68], [-5.2, -4.89, 6.81], [-6.94, -0.27, 7.34], [-6.94, -4.96, 7.39], [-5.2, -7.92, 7.75], [-6.94, -1.85, 7.94], [-6.93, -6.68, 7.59], [-5.2, -2.02, 8.54], [-6.94, -4.33, 8.91], [-5.2, -8.36, 9.7], [-6.94, -1.53, 10.06], [-5.2, -5.89, 10.64], [-5.2, -1.72, 10.63], [-6.94, -4.6, 10.89], [-5.2, -7.48, 11.12], [-5.2, -3.31, 11.13], [-3.47, -7.68, 11.68], [-5.2, -0.8, 12.04], [-3.47, -5.04, 12.84], [-5.2, -7.13, 13.2], [-6.94, -2.52, 13.73], [-6.94, -7.3, 13.77], [-5.2, -1.23, 14.01], [-6.94, -4.12, 14.24], [-6.94, -8.9, 14.28], [-5.2, -4.28, 14.81], [-6.94, -6.37, 15.17], [-5.2, -1.65, 15.98], [-6.94, -3.73, 16.34], [-5.2, -8.08, 16.87], [-5.2, -3.9, 16.91], [-6.94, -6.79, 17.14], [-5.2, -0.72, 17.38], [-5.2, -5.5, 17.42], [-3.47, -0.89, 17.95], [-5.2, -2.97, 18.31], [-3.47, -7.21, 19.11], [-5.21, -0.36, 19.48], [-6.93, -4.75, 20.03], [-6.94, -0.54, 20.09], [-5.22, -3.42, 20.25], [-6.94, -6.33, 20.53], [-6.94, -2.15, 20.5], [-5.19, -6.5, 21.11], [-6.94, -8.61, 21.48], [-5.34, -3.77, 22.21], [-6.94, -6.15, 22.68], [-5.14, -1.35, 23.46], [-5.17, -6.17, 23.22], [-6.95, -8.99, 23.47], [-5.2, -3.06, 23.69], [-4.99, -7.72, 23.85], [-3.46, -3.21, 24.07], [-5.24, -5.15, 24.53], [-6.93, -2.89, 6.68], [-1.73, -4.89, 6.81], [-3.47, -0.27, 7.34], [-3.47, -4.96, 7.39], [-1.74, -7.92, 7.75], [-3.47, -1.85, 7.94], [-3.46, -6.68, 7.59], [-1.73, -2.02, 8.54], [-3.47, -4.33, 8.91], [-1.73, -8.36, 9.7], [-3.47, -1.53, 10.06], [-1.74, -5.89, 10.64], [-1.74, -1.72, 10.63], [-3.47, -4.6, 10.89], [-1.73, -7.48, 11.12], [-1.73, -3.31, 11.13], [-6.94, -7.68, 11.68], [-1.73, -0.8, 12.04], [-6.94, -5.04, 12.84], [-1.73, -7.13, 13.2], [-3.47, -2.52, 13.73], [-3.47, -7.3, 13.77], [-1.73, -1.23, 14.01], [-3.47, -4.12, 14.24], [-3.47, -8.9, 14.28], [-1.73, -4.28, 14.81], [-3.47, -6.37, 15.17], [-1.73, -1.65, 15.98], [-3.47, -3.73, 16.34], [-1.73, -8.08, 16.87], [-1.73, -3.9, 16.91], [-3.47, -6.79, 17.14], [-1.73, -0.72, 17.38], [-1.73, -5.5, 17.42], [-6.94, -0.89, 17.95], [-1.73, -2.97, 18.31], [-6.94, -7.21, 19.11], [-1.73, -0.35, 19.49], [-3.47, -4.7, 20.01], [-3.47, -0.55, 20.02], [-1.72, -3.42, 20.25], [-3.47, -6.3, 20.51], [-3.47, -2.12, 20.56], [-1.74, -6.5, 21.11], [-3.47, -8.62, 21.47], [-1.59, -3.78, 22.21], [-3.47, -5.86, 22.61], [-1.78, -1.35, 23.43], [-1.76, -6.16, 23.22], [-3.47, -9.2, 23.4], [-1.73, -3.05, 23.68], [-1.94, -7.72, 23.85], [-6.94, -3.09, 24.38], [-1.7, -5.15, 24.54], [-3.47, -11.85, 6.68], [-5.2, -13.85, 6.81], [-6.94, -9.23, 7.34], [-6.94, -13.92, 7.39], [-5.2, -16.88, 7.75], [-6.94, -10.81, 7.94], [-6.93, -15.64, 7.59], [-5.2, -10.98, 8.54], [-6.94, -13.29, 8.91], [-5.2, -17.32, 9.7], [-6.94, -10.49, 10.06], [-5.2, -14.85, 10.64], [-5.2, -10.68, 10.63], [-6.94, -13.56, 10.89], [-5.2, -16.44, 11.12], [-5.2, -12.27, 11.13], [-3.47, -16.64, 11.68], [-5.2, -9.76, 12.04], [-3.47, -14.0, 12.84], [-5.2, -16.09, 13.2], [-6.94, -11.48, 13.73], [-6.94, -16.26, 13.77], [-5.2, -10.19, 14.01], [-6.94, -13.08, 14.24], [-6.94, -17.86, 14.28], [-5.2, -13.24, 14.81], [-6.94, -15.33, 15.17], [-5.2, -10.61, 15.98], [-6.94, -12.69, 16.34], [-5.2, -17.04, 16.87], [-5.2, -12.86, 16.91], [-6.94, -15.75, 17.14], [-5.2, -9.68, 17.38], [-5.2, -14.46, 17.42], [-3.47, -9.85, 17.95], [-5.2, -11.93, 18.31], [-3.47, -16.17, 19.11], [-5.2, -9.31, 19.49], [-6.94, -13.68, 19.99], [-6.94, -9.49, 20.05], [-5.21, -12.37, 20.24], [-6.94, -15.26, 20.5], [-6.94, -11.09, 20.51], [-5.21, -15.44, 21.09], [-6.94, -17.5, 21.39], [-5.32, -12.69, 22.2], [-6.94, -14.89, 22.61], [-5.28, -10.3, 23.47], [-5.22, -15.14, 23.17], [-3.47, -0.12, 23.25], [-5.23, -12.01, 23.7], [-5.31, -16.7, 23.79], [-3.47, -12.11, 24.1], [-5.12, -14.1, 24.47], [-6.93, -11.85, 6.68], [-8.67, -13.85, 6.81], [-3.47, -9.23, 7.34], [-3.47, -13.92, 7.39], [-8.67, -16.88, 7.75], [-3.47, -10.81, 7.94], [-3.46, -15.64, 7.59], [-8.67, -10.98, 8.54], [-3.47, -13.29, 8.91], [-8.67, -17.32, 9.7], [-3.47, -10.49, 10.06], [-8.67, -14.85, 10.64], [-8.67, -10.68, 10.63], [-3.47, -13.56, 10.89], [-8.67, -16.44, 11.12], [-8.67, -12.27, 11.13], [-6.94, -16.64, 11.68], [-8.67, -9.76, 12.04], [-6.94, -14.0, 12.84], [-8.67, -16.09, 13.2], [-3.47, -11.48, 13.73], [-3.47, -16.26, 13.77], [-8.67, -10.19, 14.01], [-3.47, -13.08, 14.24], [-3.47, -17.86, 14.28], [-8.67, -13.24, 14.81], [-3.47, -15.33, 15.17], [-8.67, -10.61, 15.98], [-3.47, -12.69, 16.34], [-8.67, -17.04, 16.87], [-8.67, -12.86, 16.91], [-3.47, -15.75, 17.14], [-8.67, -9.68, 17.38], [-8.67, -14.46, 17.42], [-6.94, -9.85, 17.95], [-8.67, -11.93, 18.31], [-6.94, -16.17, 19.11], [-8.67, -9.31, 19.49], [-3.47, -13.66, 20.02], [-3.47, -9.51, 20.05], [-8.66, -12.37, 20.24], [-3.47, -15.25, 20.51], [-3.47, -11.1, 20.54], [-8.67, -15.44, 21.09], [-3.47, -17.65, 21.54], [-8.56, -12.69, 22.2], [-3.47, -15.01, 22.59], [-8.61, -10.3, 23.47], [-8.66, -15.14, 23.18], [-6.93, -0.15, 23.63], [-8.65, -12.01, 23.7], [-8.57, -16.7, 23.8], [-6.94, -12.1, 24.44], [-8.77, -14.09, 24.47], [-6.96, -7.32, 44.39], [-3.49, -7.31, 44.47], [-3.49, -7.31, 40.99], [-6.96, -7.32, 40.97], [-6.96, -7.32, 37.47], [-3.49, -7.32, 37.47], [-3.49, -7.32, 33.96], [-6.96, -7.32, 33.96], [-6.96, -7.34, 30.39], [-3.49, -7.3, 30.35], [-3.49, -7.06, 26.6], [-6.96, -7.61, 26.86], [-3.49, -10.9, 44.39], [-6.96, -10.9, 44.47], [-6.96, -10.9, 40.99], [-3.49, -10.9, 40.97], [-3.49, -10.9, 37.47], [-6.96, -10.9, 37.47], [-6.96, -10.9, 33.96], [-3.49, -10.9, 33.96], [-3.49, -10.86, 30.43], [-6.96, -10.91, 30.52], [-6.96, -11.05, 27.1], [-3.49, -10.66, 26.89], [-6.96, -0.15, 44.39], [-3.49, -0.15, 44.47], [-3.49, -0.15, 40.99], [-6.96, -0.15, 40.97], [-6.96, -0.15, 37.47], [-3.49, -0.15, 37.47], [-3.49, -0.15, 33.96], [-6.96, -0.15, 33.96], [-6.96, -0.15, 30.36], [-3.49, -0.15, 30.49], [-3.5, -0.08, 27.1], [-6.97, -0.16, 26.67], [-6.96, -14.48, 44.39], [-3.49, -14.48, 44.47], [-3.49, -14.48, 40.99], [-6.96, -14.48, 40.97], [-6.96, -14.49, 37.47], [-3.49, -14.49, 37.47], [-3.49, -14.49, 33.96], [-6.96, -14.49, 33.96], [-6.96, -14.49, 30.54], [-3.49, -14.48, 30.4], [-3.48, -14.38, 26.72], [-6.95, -14.56, 27.22], [-3.49, -3.73, 44.39], [-6.96, -3.73, 44.47], [-6.96, -3.73, 40.99], [-3.49, -3.73, 40.97], [-3.49, -3.73, 37.47], [-6.96, -3.73, 37.47], [-6.96, -3.73, 33.96], [-3.49, -3.73, 33.96], [-3.49, -3.77, 30.54], [-6.96, -3.75, 30.43], [-6.96, -4.06, 26.87], [-3.5, -3.56, 27.2]], "largest_force_eV_per_A": 0.035}, "run_times": ["structure search with the learned potential PET-MAD and D3 (276 atoms): 807 s on 16 vCPUs (AMD EPYC).", "r²SCAN+rVV10 potentials and edges of a bulk crystal in our DFT code, 2 runs (2 to 9 atoms): 6 to 9 s each on 16 vCPUs (AMD EPYC).", "HSE06 band edges of a bulk crystal in our DFT code, 2 runs (2 to 9 atoms): 9 to 11 s each on 16 vCPUs (AMD EPYC, Intel Xeon).", "r²SCAN+rVV10 relaxation of a slab in our DFT code (276 atoms): 835 s on 60 vCPUs (AMD EPYC).", "r²SCAN+rVV10 single point of a slab in our DFT code (276 atoms): 267 s on 60 vCPUs (AMD EPYC).", "r²SCAN+rVV10 relaxation of a slab in our DFT code, 2 runs (60 to 216 atoms): 66 to 312 s each on 16 vCPUs (AMD EPYC).", "r²SCAN+rVV10 single point of a slab in our DFT code, 2 runs (60 to 216 atoms): 59 to 199 s each on 16 vCPUs (AMD EPYC)."]}